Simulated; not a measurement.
{"title": "Diffusion of Ga through Ti₂N, as an interstitial", "series": ["Ga in conducting nitrides, between the sites", "Guests in Ti₂N, between the sites"], "method": "Plane-wave PAW DFT in our DFT code, in a neutral periodic cell of the ideal crystal, of fixed size, at 0 K, with no zero-point energy or spin–orbit coupling. The learned potential PET-MAD-S 1.6 proposed starting structures, and gives none of the values. r²SCAN relaxed them with quicker settings: a 2×2×2 k-mesh, a smearing of 0.2 eV, coarser grids, larger cores for a host's late metals, and plane waves that fade out around 390 eV. r²SCAN's energies are single points at those structures, on a 6×6×6 mesh (interpolated from a coarser one) with that cutoff at 510 eV and a search for lower electronic and magnetic states, and are extrapolated from a smearing of 0.1 eV to none. PBEsol, RPBE and optB86b-vdW gave single points on the coarse mesh, with spin only where r²SCAN has moments and with those structures stretched to each one's own lattice, and take r²SCAN's correction for the mesh.", "search": "The potential found 14 forms and tried 53 paths between them. r²SCAN then made 19 relaxations, screened the saddles that could matter by single points, and made 7 climbing-image elastic bands, from bent starts. No saddle's vibrations were calculated. The search lets the guest push out a host atom that stays near, but adds no other defect to the ideal crystal. This is diffusion through the perfect lattice, while in a real film grain boundaries are often much faster.", "definitions": "The migration barrier is the highest saddle of the lowest path found on which the guest can travel without end, over the defect's lowest form. The highest saddle over the guest's own element is the solution energy plus the barrier. The guest comes from orthorhombic (α) Ga. A relaxation volume is by how much the defect would swell the crystal at a fixed shape (which the bulk modulus also assumes), and directions are on the conventional cell's three axes.", "known_errors": "Interstitials' barriers in compounds haven't been checked against measurements. In tests, a final mesh 1.6 times as dense moved 9 barriers by 0.01 eV on average (0.4% of their size, and 0.03 eV at most), and 21 vacancies' formation energies by 0.03 eV on average (1.4% of their size, and 0.13 eV at most). Cells of twice the size moved 14 barriers by 0.09 eV on average (3.0% of their size, and 0.39 eV at most), and 12 vacancies' formation energies by 0.07 eV on average (2.3% of their size, and 0.29 eV at most). VASP in our DFT code's place moved 7 barriers by 0.01 eV on average (0.3% of their size, and 0.02 eV at most), and 4 vacancies' formation energies by 0.01 eV on average (0.3% of their size, and 0.02 eV at most). The search can miss a lower path or form. Of 53 routes that a test searched again, twice as hard and with other potentials, 4 ended with a saddle or a resting form over 0.1 eV lower, and 2 with one that much higher, by up to 23% of the barrier. ", "host": {"name": "Ti₂N", "structure": "anti-rutile", "space_group": "P4_2/mnm (136)", "r²SCAN lattice constants, Å": [4.935, 4.935, 3.023], "r²SCAN bulk modulus, GPa": 217, "supercell": "96 sites, at least 11.57 Å from their images", "formation energy, eV per atom": {"r²SCAN": -1.47, "PBEsol": -1.47, "RPBE": -1.18, "optB86b-vdW": -1.45}, "r²SCAN chemical potentials, in eV from the pure elements'": {"Ti-rich": {"Ti": 0.0, "N": -4.4}, "N-rich": {"Ti": -2.2, "N": 0.0}}}, "values": {"migration barrier, eV": {"r²SCAN": 0.07, "PBEsol": 0.08, "RPBE": 0.09, "optB86b-vdW": 0.08}, "solution energy, eV": {"r²SCAN": 3.94, "PBEsol": 3.74, "RPBE": 3.87, "optB86b-vdW": 3.65}, "highest saddle over the guest's own element, eV": {"r²SCAN": 4.01, "PBEsol": 3.82, "RPBE": 3.96, "optB86b-vdW": 3.73}, "directions": "That barrier is for travel along [0 0 1] or any equivalent.", "migration barrier in all three dimensions, eV": {"r²SCAN": 2.33, "PBEsol": 2.56, "RPBE": 2.16, "optB86b-vdW": 2.44}, "agreement": "r²SCAN, PBEsol, RPBE and optB86b-vdW put the migration barrier from 0.07 to 0.09 eV, a spread of 29% of r²SCAN's value."}, "rates": {"about": "Each is log₁₀ of a rate in s⁻¹, as ν exp(−E/kT) with that functional's energy. ν is 1.6 THz, the frequency in a sine-shaped well of the limiting hop's r²SCAN height, length and mass. That leaves out the entropy and the number of equivalent hops, which can add two or more decades, and an error of 0.1 eV is 0.75 decades at 400 °C. Where the barrier is under a few kT, this law doesn't hold.", "one interstitial's passages over the highest saddle": {"100 °C": {"r²SCAN": 11.2, "PBEsol": 11.1, "RPBE": 11.0, "optB86b-vdW": 11.1}, "400 °C": {"r²SCAN": 11.6, "PBEsol": 11.6, "RPBE": 11.5, "optB86b-vdW": 11.6}, "800 °C": {"r²SCAN": 11.8, "PBEsol": 11.8, "RPBE": 11.8, "optB86b-vdW": 11.8}}}, "the lowest form, in r²SCAN": {"form": "The guest lies off the sites, 1.93 Å from the nearest.", "guest's nearest atoms' distances, Å": {"Ti": [2.3, 2.3, 2.3, 2.3, 2.78, 2.78, 2.8, 2.8], "N": [2.68, 2.68, 2.69, 2.69]}, "guest's moment, μB": 0.0, "relaxation volume, Å³": 13.3, "atoms around the guest (x y z from it, Å)": "Ti -1.77 1.24 0.79; Ti 1.77 -1.24 0.79; Ti 1.24 1.77 -0.81; Ti -1.24 -1.77 -0.81; N 0.00 -2.58 0.74; N 0.00 2.58 0.74; N 2.58 0.00 -0.76; N -2.58 0.00 -0.76; Ti 0.97 1.42 2.19; Ti -0.97 -1.42 2.19; Ti -1.42 0.97 -2.21; Ti 1.42 -0.97 -2.21; N 2.50 -0.02 2.26; N -2.51 0.02 2.26; N 0.02 2.50 -2.28; N -0.02 -2.50 -2.28"}, "the highest saddle, in r²SCAN": {"on a hop in which": "the guest moves 1.49 Å", "guest's nearest atoms' distances, Å": {"Ti": [2.24, 2.24, 2.44, 2.44, 2.44, 2.44], "N": [2.54, 2.54]}, "guest's moment, μB": 0.0, "relaxation volume, Å³": 13.5, "atoms around the guest (x y z from it, Å)": "Ti -1.27 1.85 0.00; Ti 1.26 -1.85 0.00; Ti 1.54 1.10 1.53; Ti 1.54 1.10 -1.53; Ti -1.54 -1.10 1.53; Ti -1.54 -1.10 -1.53; N 2.54 -0.02 0.00; N -2.54 0.02 0.00; N -0.03 2.56 1.52; N -0.03 2.56 -1.52; N 0.03 -2.56 1.52; N 0.03 -2.56 -1.52; Ti 1.01 -1.49 3.00; Ti -1.01 1.49 3.00; Ti 1.01 -1.49 -3.00; Ti -1.01 1.49 -3.00"}, "path": {"about": "Energies here are r²SCAN's with the quicker settings, over form A, which is the lowest with the final ones. These hops can be repeated without end, and each round advances the guest by 1.51 Å along [0 0 1] on average.", "forms": {"A": {"energy, eV": 0.0, "form": "The guest lies off the sites, 1.93 Å from the nearest."}}, "hops": [{"from": "A", "to": "A", "in which": "the guest moves 1.49 Å", "top, eV": 0.08}]}, "run_times": ["r²SCAN relaxation of the perfect supercell, in our DFT code (96 atoms): 59 s on 16 vCPUs (AMD EPYC).", "r²SCAN single points at the full cutoff, on the fine mesh with a search for lower electronic states, and on the coarse mesh, in our DFT code (96 atoms): 1,086 s on 16 vCPUs (Intel Xeon).", "single points in PBEsol, RPBE, optB86b-vdW, in our DFT code (96 atoms): 85 s on 8 vCPUs (AMD EPYC).", "relaxations of a reference crystal or molecule in each functional, in our DFT code, 8 runs (2 to 8 atoms): 7 to 79 s each on 8 vCPUs (AMD EPYC).", "a search for forms and paths with the learned potential PET-MAD-S 1.6, which only proposes structures (97 atoms): 653 s on 8 vCPUs (AMD EPYC).", "a stretch of the search for the lowest path, which is many r²SCAN relaxations and elastic bands, in our DFT code (97 atoms): 223 s on one H100.", "r²SCAN single points at the full cutoff, on the fine mesh with a search for lower electronic states, and on the coarse mesh, in our DFT code, 5 runs (97 atoms): 28 to 40 s each on one H100.", "single points in PBEsol, RPBE, optB86b-vdW, in our DFT code (97 atoms): 40 s on one H100."]}